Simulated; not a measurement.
{"formula": "Fr2RbTlBr6", "space_group": "Fm-3m", "property": "orbital make-up of the electronic states", "method": {"name": "r²SCAN+rVV10, with Löwdin's projections of the states", "program": "our DFT code", "known_error": "In our tests on 61 crystals, our DFT code and VASP agreed within 0.05 eV on a centre and 1 point on a share nine times in ten, but another choice of orbitals often changes a share by 10 to 60% of itself, and typically moves a centre by 0.1 eV, or by 0.3 for an early metal's d and 0.7 for a metal's p."}, "notes": ["Our DFT code projects the states on free atoms' orbitals, made orthogonal by Löwdin's method, and our own script averages over energy, so counts and shares are approximate.", "A shell's centre is the mean energy of the middle 80% of its filled states, over all its element's atoms, and its marks are the means around their 10% and 90% points. Its count includes its share of the bonds, so a formally empty shell has one too.", "Energies are from the valence-band top, and states are counted down to −17 eV. A shell may have gaps between its marks, so its centre is a mean and needn't be a level. Weight in a distant band can pull a mark far out, and the centre too.", "The shares of the highest filled and the lowest empty state are means over any states that are degenerate with them. Those within 0.3 eV can differ, since a flatter band nearby can outweigh that state.", "The rest of the states lies in shells that aren't named, such as most elements' outer s, or in no orbital, as between the atoms. Most metals' empty p shells aren't projected on, so their neighbours' counts and shares take in part of that weight.", "These states are calculated without spin–orbit coupling, which would split Br 4p, Rb 4p and Tl 6p.", "The remaining notes are on the crystal's structure and ground state.", "Nearly all the compounds of Fr from which the hull is built are copies of like elements' compounds, so a missing competing phase is likelier than usual.", "The gap of a halide in r²SCAN+rVV10 is typically 25 to 35% too narrow, by our tests."], "values": {"filled_shells": {"Rb 4p": {"electrons_per_atom": 6.0, "centre_eV": -8.93, "lower_mark_eV": -9.0, "upper_mark_eV": -8.9}, "Tl 6s": {"electrons_per_atom": 1.1, "centre_eV": -5.49, "lower_mark_eV": -11.4, "upper_mark_eV": -5.1}, "Tl 6p": {"electrons_per_atom": 1.4, "centre_eV": null, "lower_mark_eV": null, "upper_mark_eV": -2.0}, "Br 4p": {"electrons_per_atom": 5.5, "centre_eV": -0.8, "lower_mark_eV": -2.4, "upper_mark_eV": -0.2}}, "shares_within_0.3_eV_of_the_valence_band_top_percent": {"Br 4p": 98, "the rest": 1}, "shares_within_0.3_eV_of_the_conduction_band_bottom_percent": {"Br 4p": 46, "Tl 6s": 40, "the rest": 15}, "shares_of_the_highest_filled_state_percent": {"Br 4p": 100}, "shares_of_the_lowest_empty_state_percent": {"Br 4p": 41, "Tl 6s": 39, "the rest": 19}}, "structure": {"cell": {"a": 11.79}, "sites": [["Fr", "8c", 0.25, 0.25, 0.25], ["Rb", "4a", 0, 0, 0], ["Tl", "4b", 0.5, 0.5, 0.5], ["Br", "24e", 0.2683, 0, 0]], "relaxed_in": "r²SCAN+rVV10", "starting_structure": "a guess, made by putting other elements into another crystal's structure, with its cell estimated from like compounds, by learned potentials and a fit to DFT's volumes"}, "ground_state": {"method": "r²SCAN+rVV10", "program": "our DFT code", "energy_above_hull_meV_per_atom": 40, "magnetic_order": "none"}, "notes_on_the_results": {"notes": ["Part of Tl 6p lies far down, among the s bands, which pull its lower mark down to −13.3 eV, and can pull its centre too, which comes out at −5.91 eV, so neither is given as a value.", "The highest energy at which Rb 4p holds most of the states is −8.84 eV, and the next band begins 3.20 eV above that."]}, "run_times": {"this_property": ["Our DFT code, r²SCAN+rVV10 single point with density of states (10 atoms, 4×4×4 k-mesh, 8×8×8 k-mesh for the density of states): 20 s on 16 vCPUs (Intel Xeon)."]}}